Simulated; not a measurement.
{"formula": "Y3Rh4In", "space_group": "R-3m", "property": "plasma frequency and Fermi velocity", "method": {"name": "r²SCAN", "program": "The DFT code and BoltzTraP2 26.3.1", "known_error": "In our tests on 28 metals, its plasma frequencies missed the measured ones by 13% in the median and were mostly too high, most of all in the magnets Fe and FeSn, at 1.7 and 2.6 times the measured."}, "notes": ["BoltzTraP2 interpolated the bands from 6944 irreducible k-points. The sums over the Fermi surface are at 300 K, without spin–orbit coupling. The plasma frequency is Drude's, unscreened. All electrons are taken to have one mean free path λ, which isn't calculated. Correlations that make electrons heavier are left out."], "caution": "The crystal's structure or ground state is in some doubt; see the notes after the results.", "values": {"plasma_frequency_eV": 3.69, "rms_fermi_velocity_1e5_m_per_s": 5.1, "resistivity_times_mean_free_path_1e-16_ohm_m2": 20.3}, "structure": {"cell": {"a": 4.755, "c": 23.229}, "sites": [["Y", "3a", 0, 0, 0], ["Y", "6c", 0, 0, 0.2449], ["Rh", "6c", 0, 0, 0.124], ["Rh", "6c", 0, 0, 0.3761], ["In", "3b", 0, 0, 0.5]], "relaxed_in": "r²SCAN", "starting_structure": "a guess, made by putting other elements into another crystal's structure, and relaxing or resizing it with learned potentials"}, "ground_state": {"method": "r²SCAN", "program": "dft", "energy_above_hull_meV_per_atom": 17, "magnetic_order": "none"}, "notes_on_the_results": {"notes": ["On their own k-mesh, these sums have 0.38 states per eV and atom at the Fermi level.", "The resistivity times λ is 20.3 × 10⁻¹⁶ Ω m² in the ab plane and 20.4 along c, with a harmonic mean of 20.3.", "The remaining notes are on the crystal's structure and ground state.", "Learned potentials relaxed some other structures of this formula and put them higher, and DFT didn't calculate them, so one may still be lower."]}, "run_times": {"this_property": ["r²SCAN single point with band energies, 2 runs (8 atoms, 320 k-points): 15 s (bands at 58 k-points) and 20 s (bands at 144 k-points) on 4 vCPUs (AMD EPYC).", "r²SCAN single point with band energies, 14 runs (8 atoms, 320 k-points): from 10 s (bands at 320 k-points) to 27 s (bands at 1,389 k-points) on 16 vCPUs (AMD EPYC), summing to 4.1 min.", "BoltzTraP2, band interpolation and Boltzmann transport, 5 runs (8 atoms, 4 bands): from 6 s (58 irreducible k-points) to 46 s (2,480 irreducible k-points) on 4 vCPUs (AMD EPYC), summing to 74 s.", "BoltzTraP2, band interpolation and Boltzmann transport (8 atoms, 4 bands, 6,944 irreducible k-points): 2.8 min on 32 vCPUs (AMD EPYC).", "Together these used 2.7 vCPU-hours."]}}